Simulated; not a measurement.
{"material": "P-3m1 Er₂O₂Se(01-11) on Pbcm TlF(100)", "family": "junctions of semiconductors and insulators", "design": {"substrate": "TlF", "film": "Er2O2Se", "fit": 1}, "method": "One abrupt interface between two stoichiometric slabs in vacuum, at 0 K, with the film strained to the substrate. Indices are on the axes of each space group's standard setting. Each crystal was relaxed beforehand in r²SCAN+rVV10 in VASP. The learned potential PET-MAD ranked its faces and endings, and with D3 chose the arrangement, and but for magnetic metals and some other magnets set the film's thinning and inner displacements and each slab's far face, which DFT holds as they are. r²SCAN+rVV10 in our DFT code (PAW, 480 eV, dipole correction) relaxed up to 6 Å on each side of the interface, and the same atoms of each slab alone, for up to three pairs of endings. The values are those of the pair with the highest work of separation less the cost of its two cuts, which is the potential's less what the bare slabs gain in DFT. Band edges are those of the unstrained bulk crystals in HSE06, plus any spin–orbit shift from r²SCAN in VASP, lined up by the atoms' potentials in each slab's middle, and followed to the interface along any field there.", "check_against_measurements": {"summary": "The valence offsets were compared with published measurements on 103 pairs, whatever face was measured, and the conduction offsets on 40, many of them derived from measured gaps. They were 0.91 and 0.93 eV off (root mean square). Half of the valence offsets were within 0.38 eV, but 19 missed by over 1 eV, and the worst by 3.9 eV. Sorted afterwards, those with a face that is said to be made neutral by a partly filled plane, or with a warning of a field, did no better than predicting no change, and those with a gap of over 6 eV were about 1.2 eV off. The work and the dipole are unchecked. About a fifth of the library was added after this comparison: most of its magnets, ordered alloys and semimetals, every crystal of over 24 atoms, and those with Pr, Nd or a noble gas.", "properties": {"valence offset": {"bar": "missed, with a mean error in a change of 0.92 eV, against a bar of 0.35 and 1.76 for predicting no change", "least_change_taken_as_resolved": "0.95 eV"}, "conduction offset": {"bar": "missed, with a mean error in a change of 0.70 eV, against a bar of 0.35 and 1.42 for predicting no change", "least_change_taken_as_resolved": "0.95 eV"}}}, "known_limit": "Where our DFT code holds a lanthanide's 4f shell in the core, it uses pslibrary's PAW files with an added f projector. That projector was set by agreement with VASP, so a repeat in VASP isn't wholly independent.", "warnings": ["The 4f electrons of Er are held in the core, as for a trivalent atom, by pslibrary's PAW files with an added f projector that was set by agreement with VASP.", "Nothing tests how far the two crystals would react in time, or whether this interface could be grown. Other faces, endings or oxygen contents can give very different values."], "caution": "Some of these results are doubtful; see the notes after them.", "substrate": {"formula": "TlF", "space_group": "Pbcm", "lattice_lengths_A": [6.046, 5.356, 5.044], "face": "(100)", "cells_in_the_ending": 1, "outer_planes_before_relaxing": "Tl₂, F₂ at 0.8 Å, F₂ at 2.4 Å", "on_the_relaxed_bare_face": "each element's outermost atom lies at a depth of 0.0 Å for Tl and 0.8 Å for F", "hse06_gap_eV": 3.49, "r2scan_rvv10_gap_without_spin_orbit_coupling_eV": 3.12, "spin_orbit_coupling_included": true, "bare_ionisation_energy_eV": 6.1, "bare_electron_affinity_eV": 2.6}, "film": {"formula": "Er2O2Se", "space_group": "P-3m1", "lattice_lengths_A": [3.767, 3.767, 6.712], "face": "(01-11)", "cells_in_the_ending": 1, "outer_planes_before_relaxing": "O, Er₂Se at 0.9 Å, O at 1.7 Å, O at 2.9 Å", "on_the_relaxed_bare_face": "each element's outermost atom lies at a depth of 0.0 Å for O, 0.4 Å for Se and 0.6 Å for Er", "note": "The lattice lengths are the unstrained crystal's, and the bare levels the strained film's.", "hse06_gap_eV": 2.97, "r2scan_rvv10_gap_without_spin_orbit_coupling_eV": 2.5, "spin_orbit_coupling_included": true, "bare_ionisation_energy_eV": 5.35, "bare_electron_affinity_eV": 2.38}, "fit": "3 cells of Er₂O₂Se(01-11) on 3 of TlF(100), with [1-213] along [01-1], in 81.0 Å² and 177 atoms; the film is strained by +1.1% and −4.9% in the plane and +1.2% along its normal", "values": {"valence_offset_eV": 1.4, "conduction_offset_eV": 0.88, "work_of_separation_J_per_m2": 0.36, "shortest_distance_across_A": 2.16, "interface_dipole_eV": 0.66, "alignment": "staggered (type II), with the lower conduction edge in TlF and the higher valence edge in Er₂O₂Se"}, "standard_errors": {}, "definitions": {"valence_offset_eV": "The film's valence edge less the substrate's.", "conduction_offset_eV": "The film's conduction edge less the substrate's.", "work_of_separation_J_per_m2": "The energy to part the interface into two relaxed slabs, with the film still strained.", "shortest_distance_across_A": "The shortest distance between an atom of the substrate and one of the film.", "interface_dipole_eV": "How far joining raises the film's levels against the substrate's, from where a common vacuum level puts them."}, "search": ["the learned potential PET-MAD, with D3's dispersion, relaxed 32 placings, and has a work of separation of 0.38 J/m² for this one", "TlF ends, before relaxing and in one cell of its face, in Tl₂, F₂ at 0.8 Å, F₂ at 2.4 Å", "Er₂O₂Se ends, before relaxing and in one cell of its face, in O, Er₂Se at 0.9 Å, O at 1.7 Å, O at 2.9 Å", "the potential has no spin, and was given Y in place of Er"], "other_endings": [], "bonding": "shortest distance across 2.16 Å (Er–F, the film's atom first); contacts within 1.17 times their covalent radii and 0.7 Å of both atoms' shortest: Er–F 1.2 per nm² at 2.16 Å", "structure": {"cell_A": [[5.044, 5.356, 0.0], [-10.088, 5.356, 0.0], [0.0, 0.0, 51.2]], "symbols": "Tl Tl F F F F Tl Tl Tl Tl F F F F Tl Tl Tl Tl F F F F Tl Tl Tl Tl F F F F Tl Tl Tl Tl F F F F Tl Tl Tl Tl F F F F Tl Tl Tl Tl F F F F Tl Tl Tl Tl F F F F Tl Tl Tl Tl F F F F Tl Tl O Er Se Er O O Er Se Er O O Er Se Er O O Er Se Er O O Er Se Er O O Er Se Er O O Er Se Er O O Er Se Er O O Er Se Er O O Er Se Er O O Er Se Er O O Er Se Er O O Er Se Er O O Er Se Er O O Er Se Er O O Er Se Er O O Er Se Er O O Er Se Er O O Er Se Er O O Er Se Er O O Er Se Er O", "substrate_atoms": 72, "positions_from_the_learned_potential_A": [[-3.78, 7.98, 6.7], [-1.26, 5.42, 6.7], [-8.82, 5.04, 7.46], [-1.26, 8.37, 7.46], [-1.26, 5.69, 9.12], [-3.79, 7.7, 9.12], [-1.26, 8.1, 9.88], [-8.83, 5.29, 9.88], [-3.78, 7.96, 12.79], [-1.26, 5.43, 12.79], [-8.83, 5.02, 13.55], [-1.26, 8.37, 13.55], [-1.26, 5.69, 15.22], [-3.78, 7.7, 15.22], [-1.26, 8.1, 15.97], [-8.83, 5.29, 15.97], [-3.8, 8.0, 18.91], [-1.26, 5.44, 18.92], [-8.86, 5.12, 19.63], [-1.27, 8.39, 19.69], [-1.24, 5.73, 21.32], [-3.84, 7.67, 21.3], [-1.26, 8.09, 22.15], [-8.9, 5.03, 22.18], [1.26, 2.63, 6.7], [-6.3, 5.42, 6.7], [1.27, 5.04, 7.46], [-6.3, 8.37, 7.46], [-6.31, 5.69, 9.12], [1.26, 2.35, 9.12], [-6.31, 8.1, 9.88], [1.26, 5.29, 9.88], [1.26, 2.61, 12.79], [-6.3, 5.43, 12.79], [1.26, 5.02, 13.55], [-6.3, 8.37, 13.55], [-6.3, 5.69, 15.22], [1.26, 2.34, 15.22], [-6.3, 8.1, 15.97], [1.26, 5.29, 15.97], [1.25, 2.67, 18.61], [-6.35, 5.44, 18.97], [1.27, 4.9, 19.6], [-6.43, 8.36, 19.49], [-6.44, 5.66, 21.42], [1.16, 2.15, 23.16], [-6.43, 8.1, 22.03], [1.3, 5.3, 22.06], [-3.78, 2.63, 6.7], [3.78, 5.42, 6.7], [-3.78, 5.04, 7.46], [-1.26, 3.02, 7.46], [3.78, 5.69, 9.12], [-3.79, 2.35, 9.12], [-1.26, 2.74, 9.88], [-3.78, 5.29, 9.88], [-3.78, 2.61, 12.79], [3.78, 5.43, 12.79], [-3.78, 5.02, 13.55], [-1.26, 3.01, 13.55], [3.78, 5.69, 15.22], [-3.78, 2.34, 15.22], [-1.26, 2.75, 15.97], [-3.78, 5.29, 15.97], [-3.81, 2.63, 18.94], [3.8, 5.5, 18.94], [-3.76, 5.02, 19.59], [-1.12, 3.02, 19.59], [3.84, 5.85, 21.35], [-3.82, 2.35, 21.35], [-1.3, 2.86, 22.13], [-3.81, 5.29, 22.07], [-4.26, 4.07, 44.5], [-6.4, 4.11, 43.89], [-0.73, 6.63, 44.09], [-3.38, 5.72, 43.48], [-5.49, 5.8, 42.74], [-6.67, 3.62, 41.67], [-0.39, 7.26, 40.89], [-3.06, 6.32, 40.68], [-5.75, 5.34, 40.58], [-4.51, 3.61, 39.85], [-0.61, 6.88, 38.57], [-2.73, 6.96, 37.82], [-5.4, 5.99, 37.7], [-4.7, 3.24, 37.59], [-1.78, 8.68, 36.83], [-2.93, 6.58, 35.6], [-5.06, 6.66, 34.85], [-4.36, 3.91, 34.73], [-1.98, 8.29, 34.62], [-0.74, 6.59, 33.86], [-5.26, 6.27, 32.63], [-4.02, 4.57, 31.88], [-6.69, 3.6, 31.76], [-0.95, 6.21, 31.65], [-3.07, 6.29, 30.89], [-4.21, 4.2, 29.63], [-6.34, 4.26, 28.9], [-0.62, 6.84, 28.79], [-3.29, 5.9, 28.6], [-5.4, 5.97, 27.8], [-6.58, 3.79, 26.75], [-0.3, 7.45, 26.0], [0.39, 4.76, 25.42], [-5.67, 5.48, 25.6], [-4.45, 3.73, 24.97], [-7.62, 5.86, 44.5], [0.33, 0.54, 43.89], [-4.09, 8.41, 44.09], [-6.74, 7.51, 43.48], [1.23, 2.23, 42.74], [-10.04, 5.4, 41.67], [-3.75, 9.05, 40.89], [-6.42, 8.11, 40.68], [0.98, 1.77, 40.58], [-7.87, 5.4, 39.85], [-3.97, 8.66, 38.57], [-6.09, 8.74, 37.82], [1.32, 2.42, 37.7], [-8.07, 5.02, 37.59], [-5.15, 10.46, 36.83], [-6.3, 8.36, 35.6], [1.67, 3.09, 34.85], [-7.72, 5.69, 34.73], [-5.35, 10.08, 34.62], [-4.11, 8.37, 33.86], [1.47, 2.7, 32.63], [-7.38, 6.36, 31.88], [-10.05, 5.39, 31.76], [-4.31, 7.99, 31.65], [-6.43, 8.07, 30.89], [-7.58, 5.98, 29.61], [0.4, 0.7, 28.84], [-3.99, 8.64, 28.78], [-6.67, 7.69, 28.57], [1.32, 2.41, 27.77], [0.15, 0.24, 26.66], [-3.65, 9.24, 26.0], [-2.94, 6.55, 25.33], [1.03, 1.91, 25.35], [-7.76, 5.48, 24.95], [-0.9, 2.29, 44.5], [-3.04, 2.33, 43.89], [2.63, 4.84, 44.09], [-0.01, 3.94, 43.48], [-2.13, 4.01, 42.74], [-3.31, 1.83, 41.67], [2.98, 5.48, 40.89], [0.3, 4.54, 40.68], [-2.38, 3.55, 40.58], [-1.15, 1.83, 39.85], [2.75, 5.09, 38.57], [0.63, 5.17, 37.82], [-2.04, 4.21, 37.7], [-1.34, 1.45, 37.59], [1.58, 6.89, 36.83], [0.43, 4.79, 35.6], [-1.69, 4.87, 34.85], [-1.0, 2.12, 34.73], [1.38, 6.51, 34.62], [2.62, 4.8, 33.86], [-1.9, 4.49, 32.63], [-0.65, 2.79, 31.88], [-3.32, 1.82, 31.76], [2.42, 4.42, 31.65], [0.29, 4.5, 30.89], [-0.85, 2.41, 29.61], [-2.98, 2.47, 28.9], [2.75, 5.07, 28.79], [0.08, 4.1, 28.56], [-2.06, 4.2, 27.8], [-3.24, 2.01, 26.75], [3.06, 5.65, 26.01], [-6.29, 8.32, 25.4], [-2.33, 3.69, 25.6], [-1.19, 1.94, 24.93]], "relaxed_positions_A": [[-3.78, 7.98, 6.7], [-1.26, 5.42, 6.7], [-8.82, 5.04, 7.46], [-1.26, 8.37, 7.46], [-1.26, 5.69, 9.12], [-3.79, 7.7, 9.12], [-1.26, 8.1, 9.88], [-8.83, 5.29, 9.88], [-3.78, 7.96, 12.79], [-1.26, 5.43, 12.79], [-8.83, 5.02, 13.55], [-1.26, 8.37, 13.55], [-1.26, 5.69, 15.22], [-3.78, 7.7, 15.22], [-1.26, 8.1, 15.97], [-8.83, 5.29, 15.97], [-3.8, 8.01, 18.92], [-1.26, 5.45, 18.92], [-8.85, 5.12, 19.66], [-1.26, 8.38, 19.71], [-1.24, 5.73, 21.32], [-3.84, 7.68, 21.3], [-1.25, 8.08, 22.15], [-8.92, 5.02, 22.19], [1.26, 2.63, 6.7], [-6.3, 5.42, 6.7], [1.27, 5.04, 7.46], [-6.3, 8.37, 7.46], [-6.31, 5.69, 9.12], [1.26, 2.35, 9.12], [-6.31, 8.1, 9.88], [1.26, 5.29, 9.88], [1.26, 2.61, 12.79], [-6.3, 5.43, 12.79], [1.26, 5.02, 13.55], [-6.3, 8.37, 13.55], [-6.3, 5.69, 15.22], [1.26, 2.34, 15.22], [-6.3, 8.1, 15.97], [1.26, 5.29, 15.97], [1.25, 2.65, 18.65], [-6.34, 5.42, 18.97], [1.27, 4.9, 19.6], [-6.41, 8.37, 19.5], [-6.44, 5.64, 21.4], [1.14, 2.13, 23.22], [-6.45, 8.06, 22.04], [1.31, 5.3, 22.05], [-3.78, 2.63, 6.7], [3.78, 5.42, 6.7], [-3.78, 5.04, 7.46], [-1.26, 3.02, 7.46], [3.78, 5.69, 9.12], [-3.79, 2.35, 9.12], [-1.26, 2.74, 9.88], [-3.78, 5.29, 9.88], [-3.78, 2.61, 12.79], [3.78, 5.43, 12.79], [-3.78, 5.02, 13.55], [-1.26, 3.01, 13.55], [3.78, 5.69, 15.22], [-3.78, 2.34, 15.22], [-1.26, 2.75, 15.97], [-3.78, 5.29, 15.97], [-3.79, 2.63, 18.95], [3.8, 5.49, 18.93], [-3.77, 5.02, 19.6], [-1.13, 3.03, 19.6], [3.83, 5.85, 21.34], [-3.82, 2.34, 21.35], [-1.3, 2.85, 22.15], [-3.8, 5.3, 22.08], [-4.26, 4.07, 44.38], [-6.4, 4.11, 43.77], [-0.73, 6.62, 43.97], [-3.38, 5.72, 43.36], [-5.5, 5.79, 42.62], [-6.68, 3.61, 41.55], [-0.39, 7.26, 40.77], [-3.06, 6.32, 40.56], [-5.75, 5.33, 40.46], [-4.51, 3.61, 39.73], [-0.61, 6.87, 38.45], [-2.74, 6.95, 37.7], [-5.4, 5.99, 37.58], [-4.71, 3.23, 37.47], [-1.79, 8.67, 36.71], [-2.94, 6.57, 35.48], [-5.06, 6.65, 34.72], [-4.36, 3.9, 34.61], [-1.99, 8.29, 34.5], [-0.75, 6.58, 33.74], [-5.26, 6.27, 32.51], [-4.02, 4.57, 31.75], [-6.69, 3.6, 31.64], [-0.95, 6.2, 31.53], [-3.07, 6.28, 30.77], [-4.22, 4.19, 29.55], [-6.34, 4.26, 28.84], [-0.62, 6.84, 28.72], [-3.3, 5.89, 28.53], [-5.41, 5.97, 27.78], [-6.57, 3.79, 26.72], [-0.29, 7.46, 26.0], [0.39, 4.77, 25.45], [-5.67, 5.47, 25.61], [-4.44, 3.75, 25.0], [-7.63, 5.86, 44.38], [0.32, 0.54, 43.77], [-4.09, 8.41, 43.97], [-6.74, 7.5, 43.36], [1.23, 2.22, 42.62], [-10.04, 5.4, 41.55], [-3.75, 9.04, 40.77], [-6.42, 8.1, 40.56], [0.98, 1.76, 40.46], [-7.87, 5.39, 39.73], [-3.98, 8.66, 38.45], [-6.1, 8.74, 37.7], [1.32, 2.42, 37.58], [-8.07, 5.02, 37.47], [-5.15, 10.46, 36.71], [-6.3, 8.36, 35.48], [1.67, 3.08, 34.72], [-7.73, 5.69, 34.61], [-5.35, 10.07, 34.5], [-4.11, 8.37, 33.74], [1.46, 2.7, 32.51], [-7.38, 6.35, 31.75], [-10.05, 5.38, 31.64], [-4.31, 7.99, 31.53], [-6.43, 8.07, 30.77], [-7.58, 5.98, 29.53], [0.4, 0.71, 28.78], [-3.99, 8.64, 28.71], [-6.67, 7.68, 28.5], [1.32, 2.41, 27.75], [0.15, 0.25, 26.64], [-3.64, 9.25, 25.99], [-2.94, 6.55, 25.37], [1.03, 1.9, 25.37], [-7.75, 5.5, 24.99], [-0.9, 2.28, 44.38], [-3.04, 2.32, 43.77], [2.63, 4.84, 43.97], [-0.02, 3.93, 43.36], [-2.14, 4.01, 42.62], [-3.31, 1.83, 41.55], [2.97, 5.47, 40.77], [0.3, 4.53, 40.56], [-2.39, 3.55, 40.46], [-1.15, 1.82, 39.73], [2.75, 5.09, 38.45], [0.63, 5.17, 37.7], [-2.04, 4.2, 37.58], [-1.34, 1.45, 37.47], [1.58, 6.89, 36.71], [0.42, 4.79, 35.48], [-1.7, 4.87, 34.72], [-1.0, 2.12, 34.61], [1.38, 6.5, 34.5], [2.61, 4.8, 33.74], [-1.9, 4.48, 32.51], [-0.66, 2.78, 31.75], [-3.33, 1.81, 31.64], [2.41, 4.42, 31.53], [0.29, 4.5, 30.77], [-0.85, 2.41, 29.53], [-2.97, 2.48, 28.84], [2.75, 5.06, 28.72], [0.08, 4.1, 28.5], [-2.06, 4.19, 27.78], [-3.24, 2.02, 26.73], [3.07, 5.67, 26.0], [-6.28, 8.33, 25.42], [-2.34, 3.69, 25.62], [-1.17, 1.96, 24.97]], "largest_force_eV_per_A": 0.033}, "notes_on_the_results": {"warnings": ["The joined cell has rearranged, moving an atom of F in TlF by 2.0 Å, and another search could end elsewhere."]}, "run_times": ["structure search with the learned potential PET-MAD and D3 (177 atoms): 206 s on 16 vCPUs (Intel Xeon).", "r²SCAN+rVV10 potentials and edges of a bulk crystal in our DFT code, 2 runs (5 to 8 atoms): 4 s each on 16 vCPUs (AMD EPYC).", "HSE06 band edges of a bulk crystal in our DFT code (8 atoms): 8 s on 16 vCPUs (AMD EPYC).", "HSE06 band edges of a bulk crystal in our DFT code (5 atoms): 28 s on 16 vCPUs (AMD EPYC).", "r²SCAN+rVV10 relaxation of a slab in our DFT code, 3 runs (72 to 177 atoms): 18 to 362 s each on 16 vCPUs (AMD EPYC).", "r²SCAN+rVV10 single point of a slab in our DFT code, 3 runs (72 to 177 atoms): 17 to 271 s each on 16 vCPUs (AMD EPYC, Intel Xeon)."]}